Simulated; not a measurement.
{"property": "nucleation of a metal on a surface: a small cluster, flat against heaped", "metal": "Mg", "atoms": 2, "substrate": "hydroxylated monoclinic HfO₂(-111), with 2.3 terminal OH and 2.3 bridging OH per nm²", "series": ["Mg clusters on hydroxylated monoclinic HfO₂(-111), with 2.3 terminal OH and 2.3 bridging OH per nm², by the number of atoms", "Clusters of 2 atoms on hydroxylated monoclinic HfO₂(-111), with 2.3 terminal OH and 2.3 bridging OH per nm², by the metal", "Clusters of 2 Mg atoms, by the substrate"], "slab": "The slab was cut from the bulk crystal, with 3 trilayers, of which the lowest is held. Water was split on it, at places that were sought with the learned potential PET-MAD and ranked in r²SCAN+rVV10. Its back has the same ending, which is held too. Its cell has 126 atoms. A terminal OH can lean over to bridge two Hf at almost no change of energy, so an adsorbate can move it. On the like face of ZrO₂ every OH is bridging.", "method": "Plane-wave PAW DFT, with a dipole correction, a 2×2 k-mesh and 0.03 eV of Gaussian smearing, from which the energies are extrapolated to none. r²SCAN+rVV10 (cutoff 570 eV) chose the structures. PBEsol (510 eV) and rev-vdW-DF2 (510 eV) relaxed those again wherever they give a value, with no wider search. All are on r²SCAN+rVV10's lattice. HSE06+D3(BJ) (510 eV) gives single points on r²SCAN+rVV10's structures. In the DFT code each final energy had a search for lower electronic states with collinear spins, which doesn't try every magnetic order. There is no spin–orbit, zero-point or thermal term, and no vibrations were calculated. The free atom is in each method's lowest state, which needn't be the real atom's.", "search": "The learned potentials PET-MAD-S v1.6.0 and PET-OMat-S v1.0.0 (with D3) and a third one relaxed 350 random, grown and altered starts, and any that split or came within 4.3 Å of its periodic image was dropped. r²SCAN+rVV10 at 450 eV on a 1×1 k-mesh shifted off Γ began to relax 17 of their low structures, and went on with 9, of which 3 had the full settings. A potential also chose some of the relaxations' steps, but every structure here ends on DFT's own forces (at most 0.06 eV/Å, or 0.08 in the other relaxed methods).", "definitions": "A cluster is heaped if an atom sits on top of others, or stands over 1.2 Å above one and clearly further from the slab, so an upright one counts. Any other is called flat, and can be tilted, puckered or even three-dimensional. Either may be a saddle. One under which a bond of the slab has parted counts apart, as reacted. Reactions, alloying and defects weren't searched for. But for their difference, the energies are of the lower of flat and heaped, and a positive binding is a gain.", "known_errors": "This method missed our own marks against measurements. In r²SCAN+rVV10, dimers' binding on metals had a median error of 47% (0.09 eV; always guessing the measured median gives 34%), too strong in 6 of 14, with the right sign in 10 of 11 changes over 0.1 eV. Lone atoms' binding, nearly all on metals, had a median error of 26% (0.53 eV; always guessing the measured median gives 15%), too strong in 21 of 26, with the right sign in 48 of 62 changes over 0.1 eV. Whether the flat cluster of six is the lower gave the observed wetting in 50 of 59 pairs, and wrongly said 'wets' in 9 and 'does not wet' in 0, while guessing that metals alone are wetted gets 50. No nitride, silica or passivated face was among these. A search of twice the effort from another seed, on 25 random pairs of this sort, ended over 0.1 eV lower for 8 of 129 structures and as much higher for 1 (by at most 1.2 eV, or 11% of that one's binding against free atoms). It found 6 forms that the first hadn't, and missed 3. With a denser mesh (and a metal one layer thicker) or a wider sheet, the binding per atom of 12 clusters of four against free atoms moved by at most 0.09 eV (2%). Heaped less flat moved by at most 0.11 eV (10% of its mean size), but for one case whose new search missed the lowest heap, by 2.0 eV.", "doubts": ["Some of these results are doubtful; see the notes after them."], "energies_eV": {"binding per atom, against lone adatoms": {"r²SCAN+rVV10": 0.35, "PBEsol": 0.22, "rev-vdW-DF2": 0.17, "HSE06+D3(BJ)": 0.32}, "binding of the last atom, against a lone adatom": {"r²SCAN+rVV10": 0.69, "PBEsol": 0.44, "rev-vdW-DF2": 0.34, "HSE06+D3(BJ)": 0.64}, "energy per atom over the bulk metal": {"r²SCAN+rVV10": 0.62, "PBEsol": 0.84, "rev-vdW-DF2": 0.63}, "binding per atom, against free atoms": {"r²SCAN+rVV10": 1.2, "PBEsol": 0.87, "rev-vdW-DF2": 0.74, "HSE06+D3(BJ)": 1.06}}, "agreement_on_the_sign": {"binding per atom, against lone adatoms": "all 4 methods agree"}, "forms_not_found": {"heaped": "Of the heaped structures that r²SCAN+rVV10 followed, 7 became flat."}, "structures_in_r²SCAN+rVV10": {"surface_cell_ang": [[11.87, 0.0], [-4.94, 11.03]], "flat": {"shape": "a line", "raised_atoms": 0, "distances_between_neighbours_ang": [2.85], "each_atom's_nearest_in_the_slab_ang": ["O 1.97, O 2.09", "O 1.99, O 2.14, O 2.14"], "heights_over_the_clean_slab's_highest_atom_but_H_ang": [0.65, 0.28], "largest_move_of_a_slab_atom_but_H_ang": 1.55, "atoms'_Hirshfeld_moments_muB": [0.2, 0.0], "moment_of_the_cell_muB": 0.0, "highest_filled_and_lowest_empty_level_on_the_mesh_from_the_vacuum_eV": [-2.83, -2.07], "binding_within_the_cluster_lifted_off_and_frozen_eV": -0.09, "binding_of_that_frozen_cluster_to_the_slab_eV": 2.49, "distance_to_its_periodic_image_ang": 9.3, "atoms_from_its_middle_ang": ["Mg -1.33 0.48 0.19", "Mg 1.33 -0.48 -0.19"], "nearest_slab_atoms_ang": ["O -3.20 0.68 -0.36", "O 2.63 -1.96 -0.44", "O -1.15 0.45 -1.89", "O 1.28 -0.90 -2.29", "O 1.62 1.45 -1.07", "H 3.45 -2.17 0.03", "H -4.05 0.48 0.06", "H 2.11 2.21 -0.65", "Hf 2.59 0.64 -2.83", "Hf -0.73 -1.60 -2.33", "Hf -0.21 2.45 -2.10", "Hf -3.20 0.87 -2.45", "Hf 2.47 -2.76 -2.43"]}}, "states_in_HSE06+D3(BJ)": {"flat": {"moment_of_the_cell_muB": 0.0, "highest_filled_and_lowest_empty_level_on_the_mesh_from_the_vacuum_eV": [-2.89, -1.82]}, "clean slab": {"band_edges_from_the_vacuum_on_a_2x2_mesh_through_Gamma_eV": [-7.74, -1.76]}}, "lone_adatom": {"binding_against_the_free_atom_eV": {"r²SCAN+rVV10": 0.85, "PBEsol": 0.65, "rev-vdW-DF2": 0.57, "HSE06+D3(BJ)": 0.74}, "in_r²SCAN+rVV10": {"each_atom's_nearest_in_the_slab_ang": ["O 1.99, O 2.17"], "heights_over_the_clean_slab's_highest_atom_but_H_ang": [0.75], "largest_move_of_a_slab_atom_but_H_ang": 0.37, "bader_charge_e": 0.84, "atoms'_Hirshfeld_moments_muB": [-0.3], "moment_of_the_cell_muB": 0.0, "highest_filled_and_lowest_empty_level_on_the_mesh_from_the_vacuum_eV": [-3.69, -2.44]}}, "free_atom's_unpaired_electrons": {"r²SCAN+rVV10": 0.0, "PBEsol": 0.0, "rev-vdW-DF2": 0.0, "HSE06+D3(BJ)": 0.0}, "bulk_metal_cohesive_energy_eV": {"r²SCAN+rVV10": 1.82, "PBEsol": 1.72, "rev-vdW-DF2": 1.37}, "clean_slab_in_r²SCAN+rVV10": {"band_edges_from_the_vacuum_on_a_2x2_mesh_through_Gamma_eV": [-7.01, -2.15]}, "notes_on_the_results": {"doubts": ["Under the flat cluster, a slab atom over 4.5 Å away moved by 1.4 Å, so its energy may include a change of the surface itself."]}, "run_times": ["relaxations with a learned potential, and not DFT, 6 runs (127 to 128 atoms): 1 to 17 s each on one shared H100.", "search for a cluster's structures on the learned potential PET-MAD-S v1.6.0, 2 runs (127 to 128 atoms): 595 to 1,299 s each on 8 vCPUs (AMD EPYC).", "search for a cluster's structures on the learned potential PET-OMat-S v1.0.0, 2 runs (127 to 128 atoms): 535 to 968 s each on 8 vCPUs (AMD EPYC).", "r²SCAN+rVV10 points of a first look at a cluster, in the DFT code, 15 runs (127 to 128 atoms): 11 to 30 s each on one H100.", "r²SCAN+rVV10 points of a first look at a cluster (first steps chosen on PET-MAD-S v1.6.0, corrected to them), in the DFT code, 7 runs (127 to 128 atoms): 25 to 35 s each on one H100.", "r²SCAN+rVV10 points of a first look at a cluster (first steps chosen on PET-OMat-S v1.0.0, corrected to them), in the DFT code, 5 runs (127 to 128 atoms): 19 to 34 s each on one H100.", "r²SCAN+rVV10 points that relax a cluster (first steps chosen on PET-OMat-S v1.0.0, corrected to them), in the DFT code, 4 runs (127 to 128 atoms): 27 to 49 s each on one H100.", "r²SCAN+rVV10 points that relax a cluster (first steps chosen on PET-MAD-S v1.6.0, corrected to them), in the DFT code, 4 runs (127 to 128 atoms): 28 to 40 s each on one H100.", "r²SCAN+rVV10 points that relax a cluster, in the DFT code, 6 runs (127 to 128 atoms): 12 to 103 s each on one H100.", "r²SCAN+rVV10 points that relax a cluster, with the search for lower states (first steps chosen on PET-MAD-S v1.6.0, corrected to them), in the DFT code (128 atoms): 57 s on one H100.", "r²SCAN+rVV10 points that relax a cluster, with the search for lower states (first steps chosen on PET-OMat-S v1.0.0, corrected to them), in the DFT code, 3 runs (127 to 128 atoms): 54 to 192 s each on one H100.", "PBEsol points that relax a cluster, with the search for lower states (first steps chosen on PET-MAD-S v1.6.0, corrected to them), in the DFT code (128 atoms): 44 s on one H100.", "rev-vdW-DF2 points that relax a cluster, with the search for lower states (first steps chosen on PET-MAD-S v1.6.0, corrected to them), in the DFT code (128 atoms): 53 s on one H100.", "HSE06+D3(BJ) single point of a cluster on its slab, with the search for lower states, in the DFT code, 2 runs (127 to 128 atoms): 107 to 220 s each on one H100.", "r²SCAN+rVV10 single points of a cluster lifted off its slab, with the search for lower states, in the DFT code (2 atoms): 15 s on one H100.", "r²SCAN+rVV10 relaxation of a clean slab (126 atoms): 1,119 s on 16 vCPUs (Intel Xeon).", "test of whether clusters break a slab's bonds, on the learned potential PET-MAD-S v1.6.0 (130 atoms): 272 s on 4 vCPUs (AMD EPYC).", "test of whether clusters break a slab's bonds, on the learned potential PET-OMat-S v1.0.0 (130 atoms): 184 s on 4 vCPUs (Intel Xeon).", "drawing of a cluster's random starts, 14 runs (127 to 132 atoms): 2 to 5 s each on 4 vCPUs (AMD EPYC).", "r²SCAN+rVV10 points that relax a cluster, with the search for lower states, in the DFT code (127 atoms): 67 s on one H100.", "PBEsol relaxation of a clean slab, 2 runs (126 atoms): 166 to 484 s each on 16 vCPUs (Intel Xeon).", "PBEsol points that relax a cluster, with the search for lower states (first steps chosen on PET-OMat-S v1.0.0, corrected to them), in the DFT code (127 atoms): 57 s on one H100.", "rev-vdW-DF2 relaxation of a clean slab, 2 runs (126 atoms): 266 to 363 s each on 16 vCPUs (Intel Xeon).", "rev-vdW-DF2 points that relax a cluster, with the search for lower states (first steps chosen on PET-OMat-S v1.0.0, corrected to them), in the DFT code (127 atoms): 66 s on one H100.", "r²SCAN+rVV10 single point of a clean slab, with the search for lower states, in the DFT code (126 atoms): 700 s on 16 vCPUs (Intel Xeon).", "r²SCAN+rVV10 states of a free atom in the DFT code (1 atoms): 65 s on 8 vCPUs (AMD EPYC).", "r²SCAN+rVV10 relaxation of a bulk metal in the DFT code (2 atoms): 13 s on 8 vCPUs (AMD EPYC).", "r²SCAN+rVV10 single point of a clean slab, for its band edges, in the DFT code (126 atoms): 10 s on one H200.", "PBEsol single point of a clean slab, with the search for lower states, in the DFT code (126 atoms): 386 s on 16 vCPUs (Intel Xeon).", "PBEsol states of a free atom in the DFT code (1 atoms): 8 s on 8 vCPUs (AMD EPYC).", "PBEsol relaxation of a bulk metal in the DFT code (2 atoms): 9 s on 8 vCPUs (AMD EPYC).", "rev-vdW-DF2 single point of a clean slab, with the search for lower states, in the DFT code (126 atoms): 333 s on 16 vCPUs (Intel Xeon).", "rev-vdW-DF2 states of a free atom in the DFT code (1 atoms): 17 s on 8 vCPUs (AMD EPYC).", "rev-vdW-DF2 relaxation of a bulk metal in the DFT code (2 atoms): 11 s on 8 vCPUs (AMD EPYC).", "HSE06+D3(BJ) single point of a clean slab, with the search for lower states, in the DFT code (126 atoms): 95 s on one H200.", "HSE06+D3(BJ) states of a free atom in the DFT code (1 atoms): 50 s on 8 vCPUs (AMD EPYC 9755).", "HSE06+D3(BJ) single point of a clean slab, for its band edges, in the DFT code (126 atoms): 20 s on one H200."]}